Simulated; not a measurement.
{"formula": "Zr2Mn5B4", "space_group": "Fmmm", "property": "Bader charges", "method": {"name": "r²SCAN, with Bader's analysis of the density", "program": "our DFT code", "known_error": "In our tests on over 100 crystals, our DFT code's and VASP's mean charges of an element differed by 0.01 e in the median, and by about 0.3 e at most, in perchlorates, where our DFT code's match a calculation with all the electrons."}, "notes": ["Sites are numbered by element in the order of the structure's list, and are given only where an element's atoms differ by 0.05 e or more.", "A Bader charge is not an oxidation state: in a salt it's usually smaller, and in an alloy it also counts how the atoms share the space.", "Our own script averages the atoms' charges, and gives any maximum of the density on a bond between two like atoms of a non-metal or metalloid to those atoms.", "Electrons between the atoms, as in an electride, count as an atom's unless the density has a maximum there.", "The remaining notes are on the crystal's structure and ground state.", "r²SCAN can give a metal moments that are too large, or that the real one lacks, and can choose the wrong order.", "r²SCAN's large moments on Mn made several metals' volumes over 5% too large in our tests."], "caution": "The crystal's structure or ground state is in some doubt; see the notes after the results.", "structure": {"cell": {"a": 4.841, "b": 9.208, "c": 11.358}, "sites": [["Zr", "8i", 0, 0, 0.3573], ["Mn", "4a", 0, 0, 0], ["Mn", "8e", 0.25, 0.25, 0], ["Mn", "8f", 0.25, 0.25, 0.25], ["B", "16m", 0, 0.1194, 0.1445]], "relaxed_in": "r²SCAN", "starting_structure": "a guess, made by putting other elements into a known structure and scaling its cell"}, "values": {"mean_charges_e": {"Zr": 1.65, "Mn": 0.18, "B": -1.05}, "charges_of_unlike_sites_e": {"Mn1": -0.19, "Mn2": 0.35, "Mn3": 0.19}, "mean_basin_volumes_Å3": {"Zr": 13.1, "Mn": 11.6, "B": 10.6}}, "ground_state": {"method": "r²SCAN", "program": "our DFT code", "energy_above_hull_meV_per_atom": 226, "magnetic_order": "antiferromagnetic"}, "notes_on_the_results": {"notes": ["The remaining notes are on the crystal's structure and ground state.", "The crystal's relaxation moved far from the starting structure."]}, "run_times": {"this_property": ["Our DFT code, r²SCAN single point with Bader charges (22 atoms, 360 k-points, spin-polarised): 76 s on 16 vCPUs (AMD EPYC)."]}}